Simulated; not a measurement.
{"series": "Thermal ALD on Mo(110) from MoO2(acac)2", "what_changes": "the co-reactant", "about": "These values are gathered from the members' own records, and the series may have further members that aren't given here. A pair of members is compared in the methods that have both. The methods disagree on it if two put it in opposite orders, each by more than any stated margin, and it's otherwise too close to tell if one is within that margin. Signs are counted likewise. A percentage is null where the mean size is within the margin. Agreement between methods doesn't show that they're right.", "quantities": [{"quantity": "the lowest temperature at which the film grows, limited or not, in K", "methods_and_checks": ["Our own mean-field simulations of thermal ALD on one face of the film, every 25 °C from 50 to 650 °C, with rate constants from plane-wave DFT: rev-vdW-DF2's structures and vibrations, and each functional's single points. Doses are 10 Pa of the precursor for 2 s and 100 Pa of each co-reactant for 10 s. optB88-vdW is close kin to rev-vdW-DF2, and RPBE has no dispersion, which can give a molecule a false barrier to landing. The model has only the film's own surface and buries free carbon only where a quantity says so, so it can miss the decomposition that ends a real window. It assumes that by-products never return, so that an uphill cycle can run, that a dose of Si or B limits itself, and that just one layer of a compound film can react in a cycle, and mixes freely. It also assumes that H and a co-reactant's own species don't crowd the precursor's, though in DFT's layers they do. Many windows rest on that, so a note gives rev-vdW-DF2's value with shared crowding where it differs. Each cycle has its own list of steps, whose choice can change a carbon-bearing precursor's growth hundreds of times, and decide whether there is any. A full layer can jam, since a step's products need their whole size in it, which can give a false lack of growth. Growth can be very sensitive to those sizes: making one residue 7% smaller cut one cycle's a hundredfold, and giving fragments that differ only in H their own sizes, in place of one, moved some onsets by over 200 K, in several functionals alike. Growth counts as the film's where it's near its composition, the precursor doesn't go on depositing with its residues, and no one foreign solid stays favoured, with over one atom a nm² of its foreign elements on the face, through all the doses (in unlimited growth, the precursor's) of the last cycle, or of most of the last ones where they swing. One usually is after some dose, so a real film may be impure. Growth doesn't count as self-limited where a longer dose of the precursor, or of a co-reactant with Al or Zn, was found to raise the deposit steeply, to several layers. All four functionals put every checked deposition from a halide, a carbonyl or RuO4 too far uphill, by about half of its enthalpy's mean size, so a lack of growth, or etching, may be false even where they agree. This model missed our pass mark against published processes (70% of each outcome right, and temperatures within 50 K, better than guessing their median and 75% in order). So did an earlier version, whose cases guided its changes. It ran at its own doses, on flat faces, and is fitted to no case, but wasn't built blind to any. Growth counted, self-limited or not, at any temperature that the paper tried, unless one foreign solid stayed favoured. The figures are rev-vdW-DF2's. Its new cases are too few for a pass. Of 6 processes that grew the metal, it grew it in 3, but all of those are just old cases with one more dose. In 6 that grew an oxide or a nitride, it grew no metal, but nothing else either. For 7 precursors, its temperatures of decomposition were a mean 219 K from the published ones (42% of the absolute temperature; +162 K with its sign), or 120 K (23%; +40 K) if their carbon can become graphite, against 85 K for guessing their median. Many of the published ones are only upper bounds, and one is disputed. On the old cases, which are no test of the changes, it grew the metal in 19 of the 24 that did (RPBE in 4, and rev-vdW-DF2 in 2 if every adsorbate crowds every other), and wrongly in 3 of the 11 that didn't. It was off by 78 K (16%; +58 K) in 18 lowest reported temperatures of growth, against 47 K for guessing, and by 267 K (50%; +255 K) in 8 of decomposition, or 126 K (24%; +37 K) with graphite, against 86 K. Temperatures outside 50 to 650 °C count as those ends, and without graphite 9 of the 15 precursors didn't decompose below 650 °C. Most of the processes that grew the metal burn the ligands of Ru, Rh or Ir, and none confirms the model's growth from a chloride, or of a silicide or an aluminide. The model also missed our pass mark on published processes for Co, Cu, Ni, Pt, W and four nitrides, with no silicide or aluminide among them. They were listed beforehand, but the model was then changed after runs on closely related cycles, and a few weren't calculated. In rev-vdW-DF2 it grew the metal in 13 of 15 that did (7 if every adsorbate crowds every other, and 4 in RPBE), though two of those were only a Cu precursor's own decomposition. The count stayed at 13 until more of nitrogen's steps were added, which made it 14, but that came after these results had been seen, so the gain is no test. It grew the metal in just 2 of 12 more that had been set aside as poorer tests. It grew a conducting nitride in 2 of 10 that did, and only from 450 °C. Of 28 that gave an oxide, another nitride or nothing, it wrongly grew the conductor in 11 (4 with that crowding), and nothing in 14. With O₂ or O₃ as the only co-reactant, all 12 processes of Co, Cu, Ni and W really gave oxides, but it gave the metal in 7. It was off by a mean 122 K (23% of the absolute temperature; +89 K with its sign) in 11 lowest reported temperatures of growth, most of all on the nitrides, against 79 K for guessing their median. In 11 temperatures of decomposition, many only bounds and none on Cu or Ni, it was off by 264 K (51%; +264 K), or 135 K (26%; +84 K) with graphite, against 66 K. Those figures count as 650 °C the 2 that didn't grow below that, and the 7 that didn't decompose (1 with graphite)."], "members": [{"member": "(CH3)2NNH2", "note": "None up to 923 K in rev-vdW-DF2, r²SCAN+rVV10, optB88-vdW and RPBE. The precursor's carbon has no sink in the model's main runs, so any that stays shuts the face, and limits the growth by assumption. A lack of deposition by the precursor alone, or a window's upper end, is therefore no sign that it's stable. In the other limit, if its carbon can also become graphite with no barrier, which may be too easy, the precursor alone first goes on depositing at 625 °C in rev-vdW-DF2. Only bare C atoms and chains become graphite, so any other fragments can jam the face, and delay that by over 100 K."}, {"member": "(CH3)3CNH2", "note": "None up to 923 K in rev-vdW-DF2, r²SCAN+rVV10, optB88-vdW and RPBE. The precursor's carbon has no sink in the model's main runs, so any that stays shuts the face, and limits the growth by assumption. A lack of deposition by the precursor alone, or a window's upper end, is therefore no sign that it's stable. In the other limit, if its carbon can also become graphite with no barrier, which may be too easy, the precursor alone first goes on depositing at 625 °C in rev-vdW-DF2. Only bare C atoms and chains become graphite, so any other fragments can jam the face, and delay that by over 100 K."}, {"member": "Al(CH3)3", "note": "None up to 923 K in rev-vdW-DF2, r²SCAN+rVV10, optB88-vdW and RPBE. The precursor's carbon has no sink in the model's main runs, so any that stays shuts the face, and limits the growth by assumption. A lack of deposition by the precursor alone, or a window's upper end, is therefore no sign that it's stable. In the other limit, if its carbon can also become graphite with no barrier, which may be too easy, the precursor alone first goes on depositing at 625 °C in rev-vdW-DF2. Only bare C atoms and chains become graphite, so any other fragments can jam the face, and delay that by over 100 K. Near or below the simulated amounts of C*, DFT's layers rebuild the face or react, so their saturation is unsure, and a real face may go on reacting."}, {"member": "AlH3(N(CH3)3)", "note": "None up to 923 K in rev-vdW-DF2, r²SCAN+rVV10, optB88-vdW and RPBE. The precursor's carbon has no sink in the model's main runs, so any that stays shuts the face, and limits the growth by assumption. A lack of deposition by the precursor alone, or a window's upper end, is therefore no sign that it's stable. In the other limit, if its carbon can also become graphite with no barrier, which may be too easy, the precursor alone first goes on depositing at 625 °C in rev-vdW-DF2. Only bare C atoms and chains become graphite, so any other fragments can jam the face, and delay that by over 100 K. Near or below the simulated amounts of O*, DFT's layers rebuild the face or react, so their saturation is unsure, and a real face may go on reacting."}, {"member": "B2H6", "note": "None up to 923 K in rev-vdW-DF2, r²SCAN+rVV10, optB88-vdW and RPBE. The precursor's carbon has no sink in the model's main runs, so any that stays shuts the face, and limits the growth by assumption. A lack of deposition by the precursor alone, or a window's upper end, is therefore no sign that it's stable. In the other limit, if its carbon can also become graphite with no barrier, which may be too easy, the precursor alone first goes on depositing at 625 °C in rev-vdW-DF2. Only bare C atoms and chains become graphite, so any other fragments can jam the face, and delay that by over 100 K."}, {"member": "CH3CH(CH3)OH", "note": "None up to 923 K in rev-vdW-DF2, r²SCAN+rVV10, optB88-vdW and RPBE. The precursor's carbon has no sink in the model's main runs, so any that stays shuts the face, and limits the growth by assumption. A lack of deposition by the precursor alone, or a window's upper end, is therefore no sign that it's stable. In the other limit, if its carbon can also become graphite with no barrier, which may be too easy, the precursor alone first goes on depositing at 625 °C in rev-vdW-DF2. Only bare C atoms and chains become graphite, so any other fragments can jam the face, and delay that by over 100 K."}, {"member": "CH3CH2I and then H2", "note": "None up to 923 K in rev-vdW-DF2, r²SCAN+rVV10, optB88-vdW and RPBE. The cycles already deposit from 923 K in rev-vdW-DF2 (solid MoC) and 873 K in optB88-vdW (solid C), and only the favouring of that solid keeps this from counting. How much of it would form wasn't calculated. The precursor's carbon has no sink in the model's main runs, so any that stays shuts the face, and limits the growth by assumption. A lack of deposition by the precursor alone, or a window's upper end, is therefore no sign that it's stable. In the other limit, if its carbon can also become graphite with no barrier, which may be too easy, the precursor alone first goes on depositing at 625 °C in rev-vdW-DF2. Only bare C atoms and chains become graphite, so any other fragments can jam the face, and delay that by over 100 K."}, {"member": "CH3CH2OH", "note": "None up to 923 K in rev-vdW-DF2, r²SCAN+rVV10, optB88-vdW and RPBE. The precursor's carbon has no sink in the model's main runs, so any that stays shuts the face, and limits the growth by assumption. A lack of deposition by the precursor alone, or a window's upper end, is therefore no sign that it's stable. In the other limit, if its carbon can also become graphite with no barrier, which may be too easy, the precursor alone first goes on depositing at 625 °C in rev-vdW-DF2. Only bare C atoms and chains become graphite, so any other fragments can jam the face, and delay that by over 100 K."}, {"member": "CH3OH", "note": "None up to 923 K in rev-vdW-DF2, r²SCAN+rVV10, optB88-vdW and RPBE. The precursor's carbon has no sink in the model's main runs, so any that stays shuts the face, and limits the growth by assumption. A lack of deposition by the precursor alone, or a window's upper end, is therefore no sign that it's stable. In the other limit, if its carbon can also become graphite with no barrier, which may be too easy, the precursor alone first goes on depositing at 625 °C in rev-vdW-DF2. Only bare C atoms and chains become graphite, so any other fragments can jam the face, and delay that by over 100 K."}, {"member": "CO", "note": "None up to 923 K in rev-vdW-DF2, r²SCAN+rVV10, optB88-vdW and RPBE. The precursor's carbon has no sink in the model's main runs, so any that stays shuts the face, and limits the growth by assumption. A lack of deposition by the precursor alone, or a window's upper end, is therefore no sign that it's stable. In the other limit, if its carbon can also become graphite with no barrier, which may be too easy, the precursor alone first goes on depositing at 625 °C in rev-vdW-DF2. Only bare C atoms and chains become graphite, so any other fragments can jam the face, and delay that by over 100 K."}, {"member": "H2", "note": "None up to 923 K in rev-vdW-DF2, r²SCAN+rVV10, optB88-vdW and RPBE. The cycles already deposit from 923 K in rev-vdW-DF2 (solid MoC) and 873 K in optB88-vdW (solid C), and only the favouring of that solid keeps this from counting. How much of it would form wasn't calculated. The precursor's carbon has no sink in the model's main runs, so any that stays shuts the face, and limits the growth by assumption. A lack of deposition by the precursor alone, or a window's upper end, is therefore no sign that it's stable. In the other limit, if its carbon can also become graphite with no barrier, which may be too easy, the precursor alone first goes on depositing at 625 °C in rev-vdW-DF2. Only bare C atoms and chains become graphite, so any other fragments can jam the face, and delay that by over 100 K."}, {"member": "H2O", "note": "None up to 923 K in rev-vdW-DF2, r²SCAN+rVV10, optB88-vdW and RPBE. The precursor's carbon has no sink in the model's main runs, so any that stays shuts the face, and limits the growth by assumption. A lack of deposition by the precursor alone, or a window's upper end, is therefore no sign that it's stable. In the other limit, if its carbon can also become graphite with no barrier, which may be too easy, the precursor alone first goes on depositing at 625 °C in rev-vdW-DF2. Only bare C atoms and chains become graphite, so any other fragments can jam the face, and delay that by over 100 K. Near or below the simulated amounts of O*, DFT's layers rebuild the face or react, so their saturation is unsure, and a real face may go on reacting."}, {"member": "H2O2", "note": "None up to 923 K in rev-vdW-DF2, r²SCAN+rVV10, optB88-vdW and RPBE. The precursor's carbon has no sink in the model's main runs, so any that stays shuts the face, and limits the growth by assumption. A lack of deposition by the precursor alone, or a window's upper end, is therefore no sign that it's stable. In the other limit, if its carbon can also become graphite with no barrier, which may be too easy, the precursor alone first goes on depositing at 625 °C in rev-vdW-DF2. Only bare C atoms and chains become graphite, so any other fragments can jam the face, and delay that by over 100 K. Near or below the simulated amounts of O*, DFT's layers rebuild the face or react, so their saturation is unsure, and a real face may go on reacting."}, {"member": "HCHO", "note": "None up to 923 K in r²SCAN+rVV10 and RPBE. With shared crowding, none. At 600 °C rev-vdW-DF2 favours solid MoC after MoO2(acac)2, by 0.38 eV an atom; and MoO2 after HCHO, by 0.03 eV an atom. The model keeps such atoms on top, for another dose to remove, so a real film may be less pure, or that solid. The precursor's carbon has no sink in the model's main runs, so any that stays shuts the face, and limits the growth by assumption. A lack of deposition by the precursor alone, or a window's upper end, is therefore no sign that it's stable. In the other limit, if its carbon can also become graphite with no barrier, which may be too easy, the precursor alone first goes on depositing at 625 °C in rev-vdW-DF2. Only bare C atoms and chains become graphite, so any other fragments can jam the face, and delay that by over 100 K. Near or below the simulated amounts of O*, DFT's layers rebuild the face or react, so their saturation is unsure, and a real face may go on reacting.", "rev-vdW-DF2": 873.0, "optB88-vdW": 873.0}, {"member": "HCOOH", "note": "None up to 923 K in rev-vdW-DF2, r²SCAN+rVV10, optB88-vdW and RPBE. The precursor's carbon has no sink in the model's main runs, so any that stays shuts the face, and limits the growth by assumption. A lack of deposition by the precursor alone, or a window's upper end, is therefore no sign that it's stable. In the other limit, if its carbon can also become graphite with no barrier, which may be too easy, the precursor alone first goes on depositing at 625 °C in rev-vdW-DF2. Only bare C atoms and chains become graphite, so any other fragments can jam the face, and delay that by over 100 K. Near or below the simulated amounts of O*, DFT's layers rebuild the face or react, so their saturation is unsure, and a real face may go on reacting."}, {"member": "HI and then H2", "note": "None up to 923 K in rev-vdW-DF2, r²SCAN+rVV10, optB88-vdW and RPBE. The cycles already deposit from 923 K in rev-vdW-DF2 (solid MoC) and 873 K in optB88-vdW (solid C), and only the favouring of that solid keeps this from counting. How much of it would form wasn't calculated. The precursor's carbon has no sink in the model's main runs, so any that stays shuts the face, and limits the growth by assumption. A lack of deposition by the precursor alone, or a window's upper end, is therefore no sign that it's stable. In the other limit, if its carbon can also become graphite with no barrier, which may be too easy, the precursor alone first goes on depositing at 625 °C in rev-vdW-DF2. Only bare C atoms and chains become graphite, so any other fragments can jam the face, and delay that by over 100 K."}, {"member": "N2H4", "note": "None up to 923 K in rev-vdW-DF2, r²SCAN+rVV10 and RPBE. With shared crowding, 898 K. The cycles already deposit from 773 K in rev-vdW-DF2 (solid MoC) and 848 K in r²SCAN+rVV10 (solid MoC), and only the favouring of that solid keeps this from counting. How much of it would form wasn't calculated. The precursor's carbon has no sink in the model's main runs, so any that stays shuts the face, and limits the growth by assumption. A lack of deposition by the precursor alone, or a window's upper end, is therefore no sign that it's stable. In the other limit, if its carbon can also become graphite with no barrier, which may be too easy, the precursor alone first goes on depositing at 625 °C in rev-vdW-DF2. Only bare C atoms and chains become graphite, so any other fragments can jam the face, and delay that by over 100 K. Near or below the simulated amounts of NH*, N* and O*, DFT's layers rebuild the face or react, so their saturation is unsure, and a real face may go on reacting.", "optB88-vdW": 773.0}, {"member": "N2O", "note": "None up to 923 K in rev-vdW-DF2, r²SCAN+rVV10, optB88-vdW and RPBE. The precursor's carbon has no sink in the model's main runs, so any that stays shuts the face, and limits the growth by assumption. A lack of deposition by the precursor alone, or a window's upper end, is therefore no sign that it's stable. In the other limit, if its carbon can also become graphite with no barrier, which may be too easy, the precursor alone first goes on depositing at 625 °C in rev-vdW-DF2. Only bare C atoms and chains become graphite, so any other fragments can jam the face, and delay that by over 100 K. Near or below the simulated amounts of O*, DFT's layers rebuild the face or react, so their saturation is unsure, and a real face may go on reacting."}, {"member": "NH3", "note": "None up to 923 K in rev-vdW-DF2, r²SCAN+rVV10, optB88-vdW and RPBE. The cycles already deposit from 873 K in rev-vdW-DF2 (solid MoC), 923 K in r²SCAN+rVV10 (solid MoC) and 823 K in optB88-vdW (solid MoC), and only the favouring of that solid keeps this from counting. How much of it would form wasn't calculated. The precursor's carbon has no sink in the model's main runs, so any that stays shuts the face, and limits the growth by assumption. A lack of deposition by the precursor alone, or a window's upper end, is therefore no sign that it's stable. In the other limit, if its carbon can also become graphite with no barrier, which may be too easy, the precursor alone first goes on depositing at 625 °C in rev-vdW-DF2. Only bare C atoms and chains become graphite, so any other fragments can jam the face, and delay that by over 100 K."}, {"member": "NH3 and then H2", "note": "None up to 923 K in rev-vdW-DF2, r²SCAN+rVV10, optB88-vdW and RPBE. The cycles already deposit from 873 K in rev-vdW-DF2 (solid MoC), 798 K in r²SCAN+rVV10 (solid MoC) and 748 K in optB88-vdW (solid MoC), and only the favouring of that solid keeps this from counting. How much of it would form wasn't calculated. The precursor's carbon has no sink in the model's main runs, so any that stays shuts the face, and limits the growth by assumption. A lack of deposition by the precursor alone, or a window's upper end, is therefore no sign that it's stable. In the other limit, if its carbon can also become graphite with no barrier, which may be too easy, the precursor alone first goes on depositing at 625 °C in rev-vdW-DF2. Only bare C atoms and chains become graphite, so any other fragments can jam the face, and delay that by over 100 K. Near or below the simulated amounts of O*, DFT's layers rebuild the face or react, so their saturation is unsure, and a real face may go on reacting."}, {"member": "O2", "note": "None up to 923 K in rev-vdW-DF2, r²SCAN+rVV10, optB88-vdW and RPBE. The precursor's carbon has no sink in the model's main runs, so any that stays shuts the face, and limits the growth by assumption. A lack of deposition by the precursor alone, or a window's upper end, is therefore no sign that it's stable. In the other limit, if its carbon can also become graphite with no barrier, which may be too easy, the precursor alone first goes on depositing at 625 °C in rev-vdW-DF2. Only bare C atoms and chains become graphite, so any other fragments can jam the face, and delay that by over 100 K. Near or below the simulated amounts of O*, DFT's layers rebuild the face or react, so their saturation is unsure, and a real face may go on reacting."}, {"member": "O2 and then CH3OH", "note": "None up to 923 K in rev-vdW-DF2, r²SCAN+rVV10, optB88-vdW and RPBE. The precursor's carbon has no sink in the model's main runs, so any that stays shuts the face, and limits the growth by assumption. A lack of deposition by the precursor alone, or a window's upper end, is therefore no sign that it's stable. In the other limit, if its carbon can also become graphite with no barrier, which may be too easy, the precursor alone first goes on depositing at 625 °C in rev-vdW-DF2. Only bare C atoms and chains become graphite, so any other fragments can jam the face, and delay that by over 100 K. Near or below the simulated amounts of O*, DFT's layers rebuild the face or react, so their saturation is unsure, and a real face may go on reacting."}, {"member": "O2 and then H2", "note": "None up to 923 K in r²SCAN+rVV10 and RPBE. With shared crowding, none. At 600 °C rev-vdW-DF2 favours solid MoO2 after O2, by 1.35 eV an atom. The model keeps such atoms on top, for another dose to remove, so a real film may be less pure, or that solid. The precursor's carbon has no sink in the model's main runs, so any that stays shuts the face, and limits the growth by assumption. A lack of deposition by the precursor alone, or a window's upper end, is therefore no sign that it's stable. In the other limit, if its carbon can also become graphite with no barrier, which may be too easy, the precursor alone first goes on depositing at 625 °C in rev-vdW-DF2. Only bare C atoms and chains become graphite, so any other fragments can jam the face, and delay that by over 100 K. Near or below the simulated amounts of O*, DFT's layers rebuild the face or react, so their saturation is unsure, and a real face may go on reacting.", "rev-vdW-DF2": 873.0, "optB88-vdW": 873.0}, {"member": "O2 and then NH3", "note": "None up to 923 K in rev-vdW-DF2, r²SCAN+rVV10, optB88-vdW and RPBE. The precursor's carbon has no sink in the model's main runs, so any that stays shuts the face, and limits the growth by assumption. A lack of deposition by the precursor alone, or a window's upper end, is therefore no sign that it's stable. In the other limit, if its carbon can also become graphite with no barrier, which may be too easy, the precursor alone first goes on depositing at 625 °C in rev-vdW-DF2. Only bare C atoms and chains become graphite, so any other fragments can jam the face, and delay that by over 100 K. Near or below the simulated amounts of O*, DFT's layers rebuild the face or react, so their saturation is unsure, and a real face may go on reacting."}, {"member": "O3", "note": "None up to 923 K in rev-vdW-DF2, r²SCAN+rVV10, optB88-vdW and RPBE. The precursor's carbon has no sink in the model's main runs, so any that stays shuts the face, and limits the growth by assumption. A lack of deposition by the precursor alone, or a window's upper end, is therefore no sign that it's stable. In the other limit, if its carbon can also become graphite with no barrier, which may be too easy, the precursor alone first goes on depositing at 625 °C in rev-vdW-DF2. Only bare C atoms and chains become graphite, so any other fragments can jam the face, and delay that by over 100 K. Near or below the simulated amounts of O*, DFT's layers rebuild the face or react, so their saturation is unsure, and a real face may go on reacting."}, {"member": "O3 and then H2", "note": "None up to 923 K in r²SCAN+rVV10 and RPBE. With shared crowding, none. At 600 °C rev-vdW-DF2 favours solid MoO2 after O3, by 1.51 eV an atom. The model keeps such atoms on top, for another dose to remove, so a real film may be less pure, or that solid. The precursor's carbon has no sink in the model's main runs, so any that stays shuts the face, and limits the growth by assumption. A lack of deposition by the precursor alone, or a window's upper end, is therefore no sign that it's stable. In the other limit, if its carbon can also become graphite with no barrier, which may be too easy, the precursor alone first goes on depositing at 625 °C in rev-vdW-DF2. Only bare C atoms and chains become graphite, so any other fragments can jam the face, and delay that by over 100 K. Near or below the simulated amounts of O*, DFT's layers rebuild the face or react, so their saturation is unsure, and a real face may go on reacting.", "rev-vdW-DF2": 873.0, "optB88-vdW": 873.0}, {"member": "Si2H6", "note": "None up to 923 K in rev-vdW-DF2, r²SCAN+rVV10, optB88-vdW and RPBE. The precursor's carbon has no sink in the model's main runs, so any that stays shuts the face, and limits the growth by assumption. A lack of deposition by the precursor alone, or a window's upper end, is therefore no sign that it's stable. In the other limit, if its carbon can also become graphite with no barrier, which may be too easy, the precursor alone first goes on depositing at 625 °C in rev-vdW-DF2. Only bare C atoms and chains become graphite, so any other fragments can jam the face, and delay that by over 100 K."}, {"member": "SiH(CH3)3", "note": "None up to 923 K in rev-vdW-DF2, r²SCAN+rVV10, optB88-vdW and RPBE. The precursor's carbon has no sink in the model's main runs, so any that stays shuts the face, and limits the growth by assumption. A lack of deposition by the precursor alone, or a window's upper end, is therefore no sign that it's stable. In the other limit, if its carbon can also become graphite with no barrier, which may be too easy, the precursor alone first goes on depositing at 625 °C in rev-vdW-DF2. Only bare C atoms and chains become graphite, so any other fragments can jam the face, and delay that by over 100 K. Near or below the simulated amounts of C*, DFT's layers rebuild the face or react, so their saturation is unsure, and a real face may go on reacting."}, {"member": "SiH4", "note": "None up to 923 K in rev-vdW-DF2, r²SCAN+rVV10, optB88-vdW and RPBE. The precursor's carbon has no sink in the model's main runs, so any that stays shuts the face, and limits the growth by assumption. A lack of deposition by the precursor alone, or a window's upper end, is therefore no sign that it's stable. In the other limit, if its carbon can also become graphite with no barrier, which may be too easy, the precursor alone first goes on depositing at 625 °C in rev-vdW-DF2. Only bare C atoms and chains become graphite, so any other fragments can jam the face, and delay that by over 100 K."}, {"member": "Zn(C2H5)2", "note": "None up to 923 K in rev-vdW-DF2, r²SCAN+rVV10, optB88-vdW and RPBE. In rev-vdW-DF2 and optB88-vdW it may lie at a temperature above 673 K whose equations couldn't be integrated. The precursor's carbon has no sink in the model's main runs, so any that stays shuts the face, and limits the growth by assumption. A lack of deposition by the precursor alone, or a window's upper end, is therefore no sign that it's stable. In the other limit, if its carbon can also become graphite with no barrier, which may be too easy, the precursor alone first goes on depositing at 625 °C in rev-vdW-DF2. Only bare C atoms and chains become graphite, so any other fragments can jam the face, and delay that by over 100 K. In optB88-vdW the equations couldn't be integrated at some temperatures up to 400 °C, which count as giving no growth. Zn leaves as fast as its vapour pressure in the model allows at 75 to 100 °C in rev-vdW-DF2; 200 to 225 °C in r²SCAN+rVV10; 50 to 75 °C in optB88-vdW. That rate is an upper bound, and the pressure can be several powers of ten off, so any etching, onset or end of growth there is unsure."}, {"member": "chd", "note": "None up to 923 K in rev-vdW-DF2, r²SCAN+rVV10, optB88-vdW and RPBE. The precursor's carbon has no sink in the model's main runs, so any that stays shuts the face, and limits the growth by assumption. A lack of deposition by the precursor alone, or a window's upper end, is therefore no sign that it's stable. In the other limit, if its carbon can also become graphite with no barrier, which may be too easy, the precursor alone first goes on depositing at 625 °C in rev-vdW-DF2. Only bare C atoms and chains become graphite, so any other fragments can jam the face, and delay that by over 100 K."}], "agreement": {"margin": 25.0, "rev-vdW-DF2 against optB88-vdW": {"on_each_member's_sign": {"agree": 3, "disagree": 0}, "on_each_pair's_order": {"agree": 0, "disagree": 0, "too_close_to_tell": 3}, "mean_difference": 0.0, "mean_absolute_difference_as_percent_of_the_mean_size": 0.0, "mean_absolute_difference_in_changes_between_members_as_percent_of_their_mean_size": null}}}, {"quantity": "the width of the film's window of self-limited growth up to 400 °C, in K (25 for each temperature in it)", "methods_and_checks": ["Our own mean-field simulations of thermal ALD on one face of the film, every 25 °C from 50 to 650 °C, with rate constants from plane-wave DFT: rev-vdW-DF2's structures and vibrations, and each functional's single points. Doses are 10 Pa of the precursor for 2 s and 100 Pa of each co-reactant for 10 s. optB88-vdW is close kin to rev-vdW-DF2, and RPBE has no dispersion, which can give a molecule a false barrier to landing. The model has only the film's own surface and buries free carbon only where a quantity says so, so it can miss the decomposition that ends a real window. It assumes that by-products never return, so that an uphill cycle can run, that a dose of Si or B limits itself, and that just one layer of a compound film can react in a cycle, and mixes freely. It also assumes that H and a co-reactant's own species don't crowd the precursor's, though in DFT's layers they do. Many windows rest on that, so a note gives rev-vdW-DF2's value with shared crowding where it differs. Each cycle has its own list of steps, whose choice can change a carbon-bearing precursor's growth hundreds of times, and decide whether there is any. A full layer can jam, since a step's products need their whole size in it, which can give a false lack of growth. Growth can be very sensitive to those sizes: making one residue 7% smaller cut one cycle's a hundredfold, and giving fragments that differ only in H their own sizes, in place of one, moved some onsets by over 200 K, in several functionals alike. Growth counts as the film's where it's near its composition, the precursor doesn't go on depositing with its residues, and no one foreign solid stays favoured, with over one atom a nm² of its foreign elements on the face, through all the doses (in unlimited growth, the precursor's) of the last cycle, or of most of the last ones where they swing. One usually is after some dose, so a real film may be impure. Growth doesn't count as self-limited where a longer dose of the precursor, or of a co-reactant with Al or Zn, was found to raise the deposit steeply, to several layers. All four functionals put every checked deposition from a halide, a carbonyl or RuO4 too far uphill, by about half of its enthalpy's mean size, so a lack of growth, or etching, may be false even where they agree. This model missed our pass mark against published processes (70% of each outcome right, and temperatures within 50 K, better than guessing their median and 75% in order). So did an earlier version, whose cases guided its changes. It ran at its own doses, on flat faces, and is fitted to no case, but wasn't built blind to any. Growth counted, self-limited or not, at any temperature that the paper tried, unless one foreign solid stayed favoured. The figures are rev-vdW-DF2's. Its new cases are too few for a pass. Of 6 processes that grew the metal, it grew it in 3, but all of those are just old cases with one more dose. In 6 that grew an oxide or a nitride, it grew no metal, but nothing else either. For 7 precursors, its temperatures of decomposition were a mean 219 K from the published ones (42% of the absolute temperature; +162 K with its sign), or 120 K (23%; +40 K) if their carbon can become graphite, against 85 K for guessing their median. Many of the published ones are only upper bounds, and one is disputed. On the old cases, which are no test of the changes, it grew the metal in 19 of the 24 that did (RPBE in 4, and rev-vdW-DF2 in 2 if every adsorbate crowds every other), and wrongly in 3 of the 11 that didn't. It was off by 78 K (16%; +58 K) in 18 lowest reported temperatures of growth, against 47 K for guessing, and by 267 K (50%; +255 K) in 8 of decomposition, or 126 K (24%; +37 K) with graphite, against 86 K. Temperatures outside 50 to 650 °C count as those ends, and without graphite 9 of the 15 precursors didn't decompose below 650 °C. Most of the processes that grew the metal burn the ligands of Ru, Rh or Ir, and none confirms the model's growth from a chloride, or of a silicide or an aluminide. The model also missed our pass mark on published processes for Co, Cu, Ni, Pt, W and four nitrides, with no silicide or aluminide among them. They were listed beforehand, but the model was then changed after runs on closely related cycles, and a few weren't calculated. In rev-vdW-DF2 it grew the metal in 13 of 15 that did (7 if every adsorbate crowds every other, and 4 in RPBE), though two of those were only a Cu precursor's own decomposition. The count stayed at 13 until more of nitrogen's steps were added, which made it 14, but that came after these results had been seen, so the gain is no test. It grew the metal in just 2 of 12 more that had been set aside as poorer tests. It grew a conducting nitride in 2 of 10 that did, and only from 450 °C. Of 28 that gave an oxide, another nitride or nothing, it wrongly grew the conductor in 11 (4 with that crowding), and nothing in 14. With O₂ or O₃ as the only co-reactant, all 12 processes of Co, Cu, Ni and W really gave oxides, but it gave the metal in 7. It was off by a mean 122 K (23% of the absolute temperature; +89 K with its sign) in 11 lowest reported temperatures of growth, most of all on the nitrides, against 79 K for guessing their median. In 11 temperatures of decomposition, many only bounds and none on Cu or Ni, it was off by 264 K (51%; +264 K), or 135 K (26%; +84 K) with graphite, against 66 K. Those figures count as 650 °C the 2 that didn't grow below that, and the 7 that didn't decompose (1 with graphite)."], "members": [{"member": "(CH3)2NNH2", "note": "The precursor's carbon has no sink in the model's main runs, so any that stays shuts the face, and limits the growth by assumption. A lack of deposition by the precursor alone, or a window's upper end, is therefore no sign that it's stable. In the other limit, if its carbon can also become graphite with no barrier, which may be too easy, the precursor alone first goes on depositing at 625 °C in rev-vdW-DF2. Only bare C atoms and chains become graphite, so any other fragments can jam the face, and delay that by over 100 K.", "rev-vdW-DF2": 0.0, "r²SCAN+rVV10": 0.0, "optB88-vdW": 0.0, "RPBE": 0.0}, {"member": "(CH3)3CNH2", "note": "The precursor's carbon has no sink in the model's main runs, so any that stays shuts the face, and limits the growth by assumption. A lack of deposition by the precursor alone, or a window's upper end, is therefore no sign that it's stable. In the other limit, if its carbon can also become graphite with no barrier, which may be too easy, the precursor alone first goes on depositing at 625 °C in rev-vdW-DF2. Only bare C atoms and chains become graphite, so any other fragments can jam the face, and delay that by over 100 K.", "rev-vdW-DF2": 0.0, "r²SCAN+rVV10": 0.0, "optB88-vdW": 0.0, "RPBE": 0.0}, {"member": "Al(CH3)3", "note": "The precursor's carbon has no sink in the model's main runs, so any that stays shuts the face, and limits the growth by assumption. A lack of deposition by the precursor alone, or a window's upper end, is therefore no sign that it's stable. In the other limit, if its carbon can also become graphite with no barrier, which may be too easy, the precursor alone first goes on depositing at 625 °C in rev-vdW-DF2. Only bare C atoms and chains become graphite, so any other fragments can jam the face, and delay that by over 100 K. Near or below the simulated amounts of C*, DFT's layers rebuild the face or react, so their saturation is unsure, and a real face may go on reacting.", "rev-vdW-DF2": 0.0, "r²SCAN+rVV10": 0.0, "optB88-vdW": 0.0, "RPBE": 0.0}, {"member": "AlH3(N(CH3)3)", "note": "The precursor's carbon has no sink in the model's main runs, so any that stays shuts the face, and limits the growth by assumption. A lack of deposition by the precursor alone, or a window's upper end, is therefore no sign that it's stable. In the other limit, if its carbon can also become graphite with no barrier, which may be too easy, the precursor alone first goes on depositing at 625 °C in rev-vdW-DF2. Only bare C atoms and chains become graphite, so any other fragments can jam the face, and delay that by over 100 K. Near or below the simulated amounts of O*, DFT's layers rebuild the face or react, so their saturation is unsure, and a real face may go on reacting.", "rev-vdW-DF2": 0.0, "r²SCAN+rVV10": 0.0, "optB88-vdW": 0.0, "RPBE": 0.0}, {"member": "B2H6", "note": "The precursor's carbon has no sink in the model's main runs, so any that stays shuts the face, and limits the growth by assumption. A lack of deposition by the precursor alone, or a window's upper end, is therefore no sign that it's stable. In the other limit, if its carbon can also become graphite with no barrier, which may be too easy, the precursor alone first goes on depositing at 625 °C in rev-vdW-DF2. Only bare C atoms and chains become graphite, so any other fragments can jam the face, and delay that by over 100 K.", "rev-vdW-DF2": 0.0, "r²SCAN+rVV10": 0.0, "optB88-vdW": 0.0, "RPBE": 0.0}, {"member": "CH3CH(CH3)OH", "note": "The precursor's carbon has no sink in the model's main runs, so any that stays shuts the face, and limits the growth by assumption. A lack of deposition by the precursor alone, or a window's upper end, is therefore no sign that it's stable. In the other limit, if its carbon can also become graphite with no barrier, which may be too easy, the precursor alone first goes on depositing at 625 °C in rev-vdW-DF2. Only bare C atoms and chains become graphite, so any other fragments can jam the face, and delay that by over 100 K.", "rev-vdW-DF2": 0.0, "r²SCAN+rVV10": 0.0, "optB88-vdW": 0.0, "RPBE": 0.0}, {"member": "CH3CH2I and then H2", "note": "The precursor's carbon has no sink in the model's main runs, so any that stays shuts the face, and limits the growth by assumption. A lack of deposition by the precursor alone, or a window's upper end, is therefore no sign that it's stable. In the other limit, if its carbon can also become graphite with no barrier, which may be too easy, the precursor alone first goes on depositing at 625 °C in rev-vdW-DF2. Only bare C atoms and chains become graphite, so any other fragments can jam the face, and delay that by over 100 K.", "rev-vdW-DF2": 0.0, "r²SCAN+rVV10": 0.0, "optB88-vdW": 0.0, "RPBE": 0.0}, {"member": "CH3CH2OH", "note": "The precursor's carbon has no sink in the model's main runs, so any that stays shuts the face, and limits the growth by assumption. A lack of deposition by the precursor alone, or a window's upper end, is therefore no sign that it's stable. In the other limit, if its carbon can also become graphite with no barrier, which may be too easy, the precursor alone first goes on depositing at 625 °C in rev-vdW-DF2. Only bare C atoms and chains become graphite, so any other fragments can jam the face, and delay that by over 100 K.", "rev-vdW-DF2": 0.0, "r²SCAN+rVV10": 0.0, "optB88-vdW": 0.0, "RPBE": 0.0}, {"member": "CH3OH", "note": "The precursor's carbon has no sink in the model's main runs, so any that stays shuts the face, and limits the growth by assumption. A lack of deposition by the precursor alone, or a window's upper end, is therefore no sign that it's stable. In the other limit, if its carbon can also become graphite with no barrier, which may be too easy, the precursor alone first goes on depositing at 625 °C in rev-vdW-DF2. Only bare C atoms and chains become graphite, so any other fragments can jam the face, and delay that by over 100 K.", "rev-vdW-DF2": 0.0, "r²SCAN+rVV10": 0.0, "optB88-vdW": 0.0, "RPBE": 0.0}, {"member": "CO", "note": "The precursor's carbon has no sink in the model's main runs, so any that stays shuts the face, and limits the growth by assumption. A lack of deposition by the precursor alone, or a window's upper end, is therefore no sign that it's stable. In the other limit, if its carbon can also become graphite with no barrier, which may be too easy, the precursor alone first goes on depositing at 625 °C in rev-vdW-DF2. Only bare C atoms and chains become graphite, so any other fragments can jam the face, and delay that by over 100 K.", "rev-vdW-DF2": 0.0, "r²SCAN+rVV10": 0.0, "optB88-vdW": 0.0, "RPBE": 0.0}, {"member": "H2", "note": "The precursor's carbon has no sink in the model's main runs, so any that stays shuts the face, and limits the growth by assumption. A lack of deposition by the precursor alone, or a window's upper end, is therefore no sign that it's stable. In the other limit, if its carbon can also become graphite with no barrier, which may be too easy, the precursor alone first goes on depositing at 625 °C in rev-vdW-DF2. Only bare C atoms and chains become graphite, so any other fragments can jam the face, and delay that by over 100 K.", "rev-vdW-DF2": 0.0, "r²SCAN+rVV10": 0.0, "optB88-vdW": 0.0, "RPBE": 0.0}, {"member": "H2O", "note": "The precursor's carbon has no sink in the model's main runs, so any that stays shuts the face, and limits the growth by assumption. A lack of deposition by the precursor alone, or a window's upper end, is therefore no sign that it's stable. In the other limit, if its carbon can also become graphite with no barrier, which may be too easy, the precursor alone first goes on depositing at 625 °C in rev-vdW-DF2. Only bare C atoms and chains become graphite, so any other fragments can jam the face, and delay that by over 100 K. Near or below the simulated amounts of O*, DFT's layers rebuild the face or react, so their saturation is unsure, and a real face may go on reacting.", "rev-vdW-DF2": 0.0, "r²SCAN+rVV10": 0.0, "optB88-vdW": 0.0, "RPBE": 0.0}, {"member": "H2O2", "note": "The precursor's carbon has no sink in the model's main runs, so any that stays shuts the face, and limits the growth by assumption. A lack of deposition by the precursor alone, or a window's upper end, is therefore no sign that it's stable. In the other limit, if its carbon can also become graphite with no barrier, which may be too easy, the precursor alone first goes on depositing at 625 °C in rev-vdW-DF2. Only bare C atoms and chains become graphite, so any other fragments can jam the face, and delay that by over 100 K. Near or below the simulated amounts of O*, DFT's layers rebuild the face or react, so their saturation is unsure, and a real face may go on reacting.", "rev-vdW-DF2": 0.0, "r²SCAN+rVV10": 0.0, "optB88-vdW": 0.0, "RPBE": 0.0}, {"member": "HCHO", "note": "The precursor's carbon has no sink in the model's main runs, so any that stays shuts the face, and limits the growth by assumption. A lack of deposition by the precursor alone, or a window's upper end, is therefore no sign that it's stable. In the other limit, if its carbon can also become graphite with no barrier, which may be too easy, the precursor alone first goes on depositing at 625 °C in rev-vdW-DF2. Only bare C atoms and chains become graphite, so any other fragments can jam the face, and delay that by over 100 K. Near or below the simulated amounts of O*, DFT's layers rebuild the face or react, so their saturation is unsure, and a real face may go on reacting.", "rev-vdW-DF2": 0.0, "r²SCAN+rVV10": 0.0, "optB88-vdW": 0.0, "RPBE": 0.0}, {"member": "HCOOH", "note": "The precursor's carbon has no sink in the model's main runs, so any that stays shuts the face, and limits the growth by assumption. A lack of deposition by the precursor alone, or a window's upper end, is therefore no sign that it's stable. In the other limit, if its carbon can also become graphite with no barrier, which may be too easy, the precursor alone first goes on depositing at 625 °C in rev-vdW-DF2. Only bare C atoms and chains become graphite, so any other fragments can jam the face, and delay that by over 100 K. Near or below the simulated amounts of O*, DFT's layers rebuild the face or react, so their saturation is unsure, and a real face may go on reacting.", "rev-vdW-DF2": 0.0, "r²SCAN+rVV10": 0.0, "optB88-vdW": 0.0, "RPBE": 0.0}, {"member": "HI and then H2", "note": "The precursor's carbon has no sink in the model's main runs, so any that stays shuts the face, and limits the growth by assumption. A lack of deposition by the precursor alone, or a window's upper end, is therefore no sign that it's stable. In the other limit, if its carbon can also become graphite with no barrier, which may be too easy, the precursor alone first goes on depositing at 625 °C in rev-vdW-DF2. Only bare C atoms and chains become graphite, so any other fragments can jam the face, and delay that by over 100 K.", "rev-vdW-DF2": 0.0, "r²SCAN+rVV10": 0.0, "optB88-vdW": 0.0, "RPBE": 0.0}, {"member": "N2H4", "note": "The precursor's carbon has no sink in the model's main runs, so any that stays shuts the face, and limits the growth by assumption. A lack of deposition by the precursor alone, or a window's upper end, is therefore no sign that it's stable. In the other limit, if its carbon can also become graphite with no barrier, which may be too easy, the precursor alone first goes on depositing at 625 °C in rev-vdW-DF2. Only bare C atoms and chains become graphite, so any other fragments can jam the face, and delay that by over 100 K. Near or below the simulated amounts of NH*, N* and O*, DFT's layers rebuild the face or react, so their saturation is unsure, and a real face may go on reacting.", "rev-vdW-DF2": 0.0, "r²SCAN+rVV10": 0.0, "optB88-vdW": 0.0, "RPBE": 0.0}, {"member": "N2O", "note": "The precursor's carbon has no sink in the model's main runs, so any that stays shuts the face, and limits the growth by assumption. A lack of deposition by the precursor alone, or a window's upper end, is therefore no sign that it's stable. In the other limit, if its carbon can also become graphite with no barrier, which may be too easy, the precursor alone first goes on depositing at 625 °C in rev-vdW-DF2. Only bare C atoms and chains become graphite, so any other fragments can jam the face, and delay that by over 100 K. Near or below the simulated amounts of O*, DFT's layers rebuild the face or react, so their saturation is unsure, and a real face may go on reacting.", "rev-vdW-DF2": 0.0, "r²SCAN+rVV10": 0.0, "optB88-vdW": 0.0, "RPBE": 0.0}, {"member": "NH3", "note": "The precursor's carbon has no sink in the model's main runs, so any that stays shuts the face, and limits the growth by assumption. A lack of deposition by the precursor alone, or a window's upper end, is therefore no sign that it's stable. In the other limit, if its carbon can also become graphite with no barrier, which may be too easy, the precursor alone first goes on depositing at 625 °C in rev-vdW-DF2. Only bare C atoms and chains become graphite, so any other fragments can jam the face, and delay that by over 100 K.", "rev-vdW-DF2": 0.0, "r²SCAN+rVV10": 0.0, "optB88-vdW": 0.0, "RPBE": 0.0}, {"member": "NH3 and then H2", "note": "The precursor's carbon has no sink in the model's main runs, so any that stays shuts the face, and limits the growth by assumption. A lack of deposition by the precursor alone, or a window's upper end, is therefore no sign that it's stable. In the other limit, if its carbon can also become graphite with no barrier, which may be too easy, the precursor alone first goes on depositing at 625 °C in rev-vdW-DF2. Only bare C atoms and chains become graphite, so any other fragments can jam the face, and delay that by over 100 K. Near or below the simulated amounts of O*, DFT's layers rebuild the face or react, so their saturation is unsure, and a real face may go on reacting.", "rev-vdW-DF2": 0.0, "r²SCAN+rVV10": 0.0, "optB88-vdW": 0.0, "RPBE": 0.0}, {"member": "O2", "note": "The precursor's carbon has no sink in the model's main runs, so any that stays shuts the face, and limits the growth by assumption. A lack of deposition by the precursor alone, or a window's upper end, is therefore no sign that it's stable. In the other limit, if its carbon can also become graphite with no barrier, which may be too easy, the precursor alone first goes on depositing at 625 °C in rev-vdW-DF2. Only bare C atoms and chains become graphite, so any other fragments can jam the face, and delay that by over 100 K. Near or below the simulated amounts of O*, DFT's layers rebuild the face or react, so their saturation is unsure, and a real face may go on reacting.", "rev-vdW-DF2": 0.0, "r²SCAN+rVV10": 0.0, "optB88-vdW": 0.0, "RPBE": 0.0}, {"member": "O2 and then CH3OH", "note": "The precursor's carbon has no sink in the model's main runs, so any that stays shuts the face, and limits the growth by assumption. A lack of deposition by the precursor alone, or a window's upper end, is therefore no sign that it's stable. In the other limit, if its carbon can also become graphite with no barrier, which may be too easy, the precursor alone first goes on depositing at 625 °C in rev-vdW-DF2. Only bare C atoms and chains become graphite, so any other fragments can jam the face, and delay that by over 100 K. Near or below the simulated amounts of O*, DFT's layers rebuild the face or react, so their saturation is unsure, and a real face may go on reacting.", "rev-vdW-DF2": 0.0, "r²SCAN+rVV10": 0.0, "optB88-vdW": 0.0, "RPBE": 0.0}, {"member": "O2 and then H2", "note": "The precursor's carbon has no sink in the model's main runs, so any that stays shuts the face, and limits the growth by assumption. A lack of deposition by the precursor alone, or a window's upper end, is therefore no sign that it's stable. In the other limit, if its carbon can also become graphite with no barrier, which may be too easy, the precursor alone first goes on depositing at 625 °C in rev-vdW-DF2. Only bare C atoms and chains become graphite, so any other fragments can jam the face, and delay that by over 100 K. Near or below the simulated amounts of O*, DFT's layers rebuild the face or react, so their saturation is unsure, and a real face may go on reacting.", "rev-vdW-DF2": 0.0, "r²SCAN+rVV10": 0.0, "optB88-vdW": 0.0, "RPBE": 0.0}, {"member": "O2 and then NH3", "note": "The precursor's carbon has no sink in the model's main runs, so any that stays shuts the face, and limits the growth by assumption. A lack of deposition by the precursor alone, or a window's upper end, is therefore no sign that it's stable. In the other limit, if its carbon can also become graphite with no barrier, which may be too easy, the precursor alone first goes on depositing at 625 °C in rev-vdW-DF2. Only bare C atoms and chains become graphite, so any other fragments can jam the face, and delay that by over 100 K. Near or below the simulated amounts of O*, DFT's layers rebuild the face or react, so their saturation is unsure, and a real face may go on reacting.", "rev-vdW-DF2": 0.0, "r²SCAN+rVV10": 0.0, "optB88-vdW": 0.0, "RPBE": 0.0}, {"member": "O3", "note": "The precursor's carbon has no sink in the model's main runs, so any that stays shuts the face, and limits the growth by assumption. A lack of deposition by the precursor alone, or a window's upper end, is therefore no sign that it's stable. In the other limit, if its carbon can also become graphite with no barrier, which may be too easy, the precursor alone first goes on depositing at 625 °C in rev-vdW-DF2. Only bare C atoms and chains become graphite, so any other fragments can jam the face, and delay that by over 100 K. Near or below the simulated amounts of O*, DFT's layers rebuild the face or react, so their saturation is unsure, and a real face may go on reacting.", "rev-vdW-DF2": 0.0, "r²SCAN+rVV10": 0.0, "optB88-vdW": 0.0, "RPBE": 0.0}, {"member": "O3 and then H2", "note": "The precursor's carbon has no sink in the model's main runs, so any that stays shuts the face, and limits the growth by assumption. A lack of deposition by the precursor alone, or a window's upper end, is therefore no sign that it's stable. In the other limit, if its carbon can also become graphite with no barrier, which may be too easy, the precursor alone first goes on depositing at 625 °C in rev-vdW-DF2. Only bare C atoms and chains become graphite, so any other fragments can jam the face, and delay that by over 100 K. Near or below the simulated amounts of O*, DFT's layers rebuild the face or react, so their saturation is unsure, and a real face may go on reacting.", "rev-vdW-DF2": 0.0, "r²SCAN+rVV10": 0.0, "optB88-vdW": 0.0, "RPBE": 0.0}, {"member": "Si2H6", "note": "The precursor's carbon has no sink in the model's main runs, so any that stays shuts the face, and limits the growth by assumption. A lack of deposition by the precursor alone, or a window's upper end, is therefore no sign that it's stable. In the other limit, if its carbon can also become graphite with no barrier, which may be too easy, the precursor alone first goes on depositing at 625 °C in rev-vdW-DF2. Only bare C atoms and chains become graphite, so any other fragments can jam the face, and delay that by over 100 K.", "rev-vdW-DF2": 0.0, "r²SCAN+rVV10": 0.0, "optB88-vdW": 0.0, "RPBE": 0.0}, {"member": "SiH(CH3)3", "note": "The precursor's carbon has no sink in the model's main runs, so any that stays shuts the face, and limits the growth by assumption. A lack of deposition by the precursor alone, or a window's upper end, is therefore no sign that it's stable. In the other limit, if its carbon can also become graphite with no barrier, which may be too easy, the precursor alone first goes on depositing at 625 °C in rev-vdW-DF2. Only bare C atoms and chains become graphite, so any other fragments can jam the face, and delay that by over 100 K. Near or below the simulated amounts of C*, DFT's layers rebuild the face or react, so their saturation is unsure, and a real face may go on reacting.", "rev-vdW-DF2": 0.0, "r²SCAN+rVV10": 0.0, "optB88-vdW": 0.0, "RPBE": 0.0}, {"member": "SiH4", "note": "The precursor's carbon has no sink in the model's main runs, so any that stays shuts the face, and limits the growth by assumption. A lack of deposition by the precursor alone, or a window's upper end, is therefore no sign that it's stable. In the other limit, if its carbon can also become graphite with no barrier, which may be too easy, the precursor alone first goes on depositing at 625 °C in rev-vdW-DF2. Only bare C atoms and chains become graphite, so any other fragments can jam the face, and delay that by over 100 K.", "rev-vdW-DF2": 0.0, "r²SCAN+rVV10": 0.0, "optB88-vdW": 0.0, "RPBE": 0.0}, {"member": "Zn(C2H5)2", "note": "The precursor's carbon has no sink in the model's main runs, so any that stays shuts the face, and limits the growth by assumption. A lack of deposition by the precursor alone, or a window's upper end, is therefore no sign that it's stable. In the other limit, if its carbon can also become graphite with no barrier, which may be too easy, the precursor alone first goes on depositing at 625 °C in rev-vdW-DF2. Only bare C atoms and chains become graphite, so any other fragments can jam the face, and delay that by over 100 K. In optB88-vdW the equations couldn't be integrated at some temperatures up to 400 °C, which count as giving no growth. Zn leaves as fast as its vapour pressure in the model allows at 75 to 100 °C in rev-vdW-DF2; 200 to 225 °C in r²SCAN+rVV10; 50 to 75 °C in optB88-vdW. That rate is an upper bound, and the pressure can be several powers of ten off, so any etching, onset or end of growth there is unsure.", "rev-vdW-DF2": 0.0, "r²SCAN+rVV10": 0.0, "optB88-vdW": 0.0, "RPBE": 0.0}, {"member": "chd", "note": "The precursor's carbon has no sink in the model's main runs, so any that stays shuts the face, and limits the growth by assumption. A lack of deposition by the precursor alone, or a window's upper end, is therefore no sign that it's stable. In the other limit, if its carbon can also become graphite with no barrier, which may be too easy, the precursor alone first goes on depositing at 625 °C in rev-vdW-DF2. Only bare C atoms and chains become graphite, so any other fragments can jam the face, and delay that by over 100 K.", "rev-vdW-DF2": 0.0, "r²SCAN+rVV10": 0.0, "optB88-vdW": 0.0, "RPBE": 0.0}], "agreement": {"margin": 25.0, "all methods but RPBE": {"on_each_member's_sign": {"agree": 0, "disagree": 0, "too_close_to_tell": 31}, "on_each_pair's_order": {"agree": 0, "disagree": 0, "too_close_to_tell": 465}}, "all methods": {"on_each_member's_sign": {"agree": 0, "disagree": 0, "too_close_to_tell": 31}, "on_each_pair's_order": {"agree": 0, "disagree": 0, "too_close_to_tell": 465}}, "r²SCAN+rVV10 against rev-vdW-DF2": {"on_each_member's_sign": {"agree": 0, "disagree": 0, "too_close_to_tell": 31}, "on_each_pair's_order": {"agree": 0, "disagree": 0, "too_close_to_tell": 465}, "mean_difference": 0.0, "mean_absolute_difference_as_percent_of_the_mean_size": null, "mean_absolute_difference_in_changes_between_members_as_percent_of_their_mean_size": null}, "optB88-vdW against rev-vdW-DF2": {"on_each_member's_sign": {"agree": 0, "disagree": 0, "too_close_to_tell": 31}, "on_each_pair's_order": {"agree": 0, "disagree": 0, "too_close_to_tell": 465}, "mean_difference": 0.0, "mean_absolute_difference_as_percent_of_the_mean_size": null, "mean_absolute_difference_in_changes_between_members_as_percent_of_their_mean_size": null}, "RPBE against rev-vdW-DF2": {"on_each_member's_sign": {"agree": 0, "disagree": 0, "too_close_to_tell": 31}, "on_each_pair's_order": {"agree": 0, "disagree": 0, "too_close_to_tell": 465}, "mean_difference": 0.0, "mean_absolute_difference_as_percent_of_the_mean_size": null, "mean_absolute_difference_in_changes_between_members_as_percent_of_their_mean_size": null}}}]}